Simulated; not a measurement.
{"formula": "EuCl2·2H2O", "space_group": "C2/c", "property": "a calculation that gave no result", "of": {"calculation": "the peeling of one layer"}, "method": {"name": "the peeling of one layer, for the crystal as relaxed in r²SCAN+rVV10", "program": "The DFT code for the ground state"}, "notes": ["The remaining notes are on the crystal's structure and ground state.", "r²SCAN can make the volume of a compound of divalent Eu 5% too small.", "r²SCAN puts europium's filled 4f states too high, so the real gap may be much wider than r²SCAN's.", "r²SCAN+rVV10 can choose the wrong magnetic order, or give one to a crystal that really has none."], "caution": "Some of these results are doubtful; see the notes after them.", "structure": {"cell": {"a": 11.59, "b": 6.316, "c": 6.597, "beta": 106.19}, "sites": [["Eu", "4e", 0, 0.2428, 0.25], ["O", "8f", 0.109, 0.0829, 0.9732], ["H", "8f", 0.1221, 0.1962, 0.8792], ["H", "8f", 0.1898, 0.0448, 0.0574], ["Cl", "8f", 0.1474, 0.4075, 0.6554]], "relaxed_in": "r²SCAN+rVV10", "starting_structure": "a guess, made by putting other elements into another crystal's structure, and relaxing or resizing it with learned potentials"}, "ground_state": {"method": "r²SCAN+rVV10", "program": "dft", "energy_above_hull_meV_per_atom": 0, "magnetic_order": "ferromagnetic", "kind_of_order_is_decided_in_this_method": false}, "notes_on_the_results": {"notes": ["Those differ slightly, which adds to the error of any difference between the runs, and can by itself fail a check.", "One of the crystal's layers was to be taken out into vacuum, but the free layer's band gap or moments differ so much from the crystal's that its magnetic electrons may have settled in another state, so the two energies aren't compared.", "The remaining notes are on the crystal's structure and ground state.", "The magnetic order is undecided, since the lowest states are too close to rank with confidence.", "The gap depends on the order: in r²SCAN+rVV10 and on the same k-points, another state, with opposed spins and no net moment, has a gap that is 0.11 eV wider."]}, "run_times": {"this_calculation": ["r²SCAN+rVV10 single point, 2 runs (18 atoms, spin-polarised): 11 s (80 k-points) and 14 s (16 k-points, cell with vacuum) on 16 vCPUs (AMD EPYC).", "r²SCAN+rVV10 single point (18 atoms, 16 k-points, spin-polarised, cell with vacuum): 83 s on 16 vCPUs (AMD EPYC).", "Together these used 29 vCPU-minutes."]}}